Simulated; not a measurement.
{"subject": "Diffusion of H as an interstitial along the Σ5 (310)[001] symmetric tilt boundary of CuAl2 (θ phase)", "series": ["Interstitials diffusing along the Σ5 (310)[001] symmetric tilt boundary of CuAl2 (θ phase), in which the moving element changes", "Diffusion of H as an interstitial along grain boundaries of CuAl2 (θ phase), in which the boundary changes"], "method": "Plane-wave PAW r²SCAN, at a cutoff of 510 eV, with no spin–orbit coupling, zero-point energy, tunnelling or entropy. The periodic cell has 168 sites and one defect, 9.6 Å from its images. Its size is fixed, as are the atoms at its second boundary, 13.4 Å away. The perfect crystal's cell has 96 sites, and meshes that are about as dense. A learned potential proposed the defect's forms and the hops between them, some of several atoms at once, within about 4.5 Å of the boundary. An optimiser of ours then relaxed on r²SCAN's forces the forms that might be lowest, and the forms and saddles of the lowest routes, aiming at 0.03 eV/Å, on 4 k-points and with a Gaussian smearing of 0.25 eV. Those runs had no spin. Hops in which atoms pass from site to site in a ring round the cell, or that take an antisite about half its width from the rest of the defect, were left out. Each relaxed hop was traced from end to end, in steps that move no atom by more than about 0.7 Å, so a short one may have no points but its ends and its top. No frequencies were calculated. Each energy is a single point on 23 k-points, with a search for lower electronic states, extrapolated from a smearing of 0.15 eV. There the program solves a few k-points and interpolates to the rest, and the search's trials take a coarser mesh. The other methods are such single points on r²SCAN's deciding structures, on 23 k-points, scaled to their own volume of CuAl2: PBEsol (480 eV, lengths × 1.0011) and RPBE (480 eV, lengths × 1.0199). Lengths, charges and moments are r²SCAN's. A route is a chain of hops that carries H on without end, at least partly along the named direction, and its migration barrier is its highest point over that defect's lowest form. Each migration barrier counts from the lowest state in its own cell, so where the boundary binds the mover it can have a higher one than the crystal and still carry more.", "known_errors": "In random cases without a gap, a second search, twice as hard and on another potential, changed the easiest direction's value by 0.03 eV on average (2% of the mean value), and by over 0.1 eV in 4 of 32, and the other direction's by 0.02 eV on average (1% of the mean value), and by over 0.1 eV in 3 of 32. In tests, mostly of metals' grain boundaries, a new search in a cell of about twice the area changed the easiest direction's value by 0.15 eV on average (8% of the mean value), and by over 0.1 eV in 7 of 12, and the other direction's by 0.13 eV on average (6% of the mean value), and by over 0.1 eV in 3 of 11. One ordered boundary or interface at 0 K isn't a real one, which is more disordered and has many routes.", "lab_check": "Too few measurements could be compared to pass or fail our migration barriers in conducting compounds. The mean error of r²SCAN was 1.56 eV for 3 loosely measured activation energies of guests in films of TiN (205% of their size, with all of ours too high). Such measurements disagree widely, and a film may have open gaps between its grains.", "clean_boundary": {"method": "r²SCAN", "crystal": "θ phase", "sigma": 5, "disorientation_deg": 36.87, "energy_J_m2": 0.273, "excess_volume_A": 0.07, "work_of_separation_J_m2": 2.49, "roomiest_hole_radius_A": 1.96, "roomiest_hole_radius_in_the_bulk_A": 1.85, "repeat_in_coincidence_cells": 1, "found_by": "A search of 829 trials on interatomic potentials, ranked by the learned PET-MAD, varied the grains' slide, the boundary's number of atoms and its repeat, at the crystal's composition. r²SCAN relaxed the lowest candidates, and this is the lowest of those that ended soundly, or the simplest that ties with it."}, "doubts": ["Some of these results are doubtful; see the notes after them."], "in_the_perfect_crystal": [{"defect": "H as an interstitial", "searched": {"PET-MAD": {"starts": 31, "forms": 3, "paths": 24}, "r²SCAN": {"forms": 1, "paths": 1}}, "forms": [{"form": "A", "H": {"neighbours_A": {"Al": [1.63, 1.63]}, "next_atom_beyond_those_A": 2.8, "Voronoi_volume_A3": 11.4, "Bader_charge_e": -0.94}, "over_the_lowest_form_eV": {"r²SCAN": 0.0}}], "main_hops": [{"hop": 1, "between_forms": ["A", "A"], "atoms_that_move_A": [["H", 2.4]], "H_at_the_top": {"neighbours_A": {"Al": [1.91, 1.91, 1.91, 1.91]}, "next_atom_beyond_those_A": 2.99, "Voronoi_volume_A3": 10.1, "Bader_charge_e": -1.25}, "top_over_its_two_ends_eV": {"r²SCAN": [0.09, 0.09]}, "top_over_the_lowest_form_eV": {"r²SCAN": 0.09}}], "lowest_route_in_any_direction": {"hops_in_a_repeat": 2, "repeat_A": 4.8, "highest_hop": 1, "migration_barrier_eV": {"r²SCAN": 0.09, "PBEsol": 0.01, "RPBE": 0.12}}}], "at_the_boundary": [{"defect": "H as an interstitial", "searched": {"PET-MAD": {"starts": 212, "forms": 56, "paths": 364}, "r²SCAN": {"forms": 13, "paths": 8, "further_tops_looked_at": 33}}, "forms": [{"form": "A", "H": {"height_A": 4.79, "neighbours_A": {"Al": [1.63, 1.64]}, "next_atom_beyond_those_A": 2.77, "Voronoi_volume_A3": 11.2}, "over_the_lowest_form_eV": {"r²SCAN": 0.0}}, {"form": "B", "H": {"height_A": 4.8, "neighbours_A": {"Al": [1.63, 1.63]}, "next_atom_beyond_those_A": 2.8, "Voronoi_volume_A3": 11.3, "Bader_charge_e": -0.94}, "over_the_lowest_form_eV": {"r²SCAN": 0.01}}, {"form": "C", "H": {"height_A": 0.96, "neighbours_A": {"Al": [1.71, 1.73]}, "next_atom_beyond_those_A": 2.79, "Voronoi_volume_A3": 12.0, "Bader_charge_e": -0.9}, "over_the_lowest_form_eV": {"r²SCAN": 0.02}}, {"form": "D", "H": {"height_A": 2.82, "neighbours_A": {"Al": [1.62, 1.63]}, "next_atom_beyond_those_A": 2.81, "Voronoi_volume_A3": 11.7, "Bader_charge_e": -0.94}, "over_the_lowest_form_eV": {"r²SCAN": 0.04}}, {"form": "E", "H": {"height_A": 2.88, "neighbours_A": {"Al": [1.64, 1.64]}, "next_atom_beyond_those_A": 2.79, "Voronoi_volume_A3": 11.4, "Bader_charge_e": -0.95}, "over_the_lowest_form_eV": {"r²SCAN": 0.04}}, {"form": "F", "H": {"height_A": 1.07, "neighbours_A": {"Cu": [1.64], "Al": [1.79, 1.81]}, "next_atom_beyond_those_A": 2.56, "Voronoi_volume_A3": 10.1, "Bader_charge_e": -0.77}, "over_the_lowest_form_eV": {"r²SCAN": 0.35}}, {"form": "G", "H": {"height_A": 1.17, "neighbours_A": {"Cu": [1.65, 1.66], "Al": [1.79]}, "next_atom_beyond_those_A": 2.62, "Voronoi_volume_A3": 10.2, "Bader_charge_e": -0.57}, "over_the_lowest_form_eV": {"r²SCAN": 0.36}}, {"form": "H", "H": {"height_A": 2.69, "neighbours_A": {"Cu": [1.64], "Al": [1.83, 1.89, 2.06]}, "next_atom_beyond_those_A": 2.66, "Voronoi_volume_A3": 9.1, "Bader_charge_e": -0.86}, "over_the_lowest_form_eV": {"r²SCAN": 0.51}}], "main_hops": [{"hop": 1, "between_forms": ["E", "D"], "atoms_that_move_A": [["H", 2.39]], "H_at_the_top": {"height_A": 2.82, "neighbours_A": {"Al": [1.9, 1.93, 1.93, 1.95]}, "next_atom_beyond_those_A": 2.92, "Voronoi_volume_A3": 10.4, "Bader_charge_e": -1.19}, "top_over_its_two_ends_eV": {"r²SCAN": [0.04, 0.05]}, "top_over_the_lowest_form_eV": {"r²SCAN": 0.09}}, {"hop": 2, "between_forms": ["E", "D"], "atoms_that_move_A": [["H", 2.42]], "H_at_the_top": {"height_A": 2.82, "neighbours_A": {"Al": [1.89, 1.93, 1.94, 1.94]}, "next_atom_beyond_those_A": 2.91, "Voronoi_volume_A3": 10.4, "Bader_charge_e": -1.19}, "top_over_its_two_ends_eV": {"r²SCAN": [0.04, 0.05]}, "top_over_the_lowest_form_eV": {"r²SCAN": 0.09}}, {"hop": 3, "between_forms": ["G", "F"], "atoms_that_move_A": [["H", 1.33]], "H_at_the_top": {"height_A": 1.38, "neighbours_A": {"Cu": [1.6], "Al": [1.83]}, "next_atom_beyond_those_A": 2.13, "Voronoi_volume_A3": 9.8, "Bader_charge_e": -0.63}, "top_over_its_two_ends_eV": {"r²SCAN": [0.11, 0.11]}, "top_over_the_lowest_form_eV": {"r²SCAN": 0.46}}, {"hop": 4, "between_forms": ["F", "D"], "atoms_that_move_A": [["H", 2.5]], "H_at_the_top": {"height_A": 2.2, "neighbours_A": {"Al": [1.8, 1.86], "Cu": [1.8]}, "next_atom_beyond_those_A": 2.28, "Voronoi_volume_A3": 9.8, "Bader_charge_e": -0.87}, "top_over_its_two_ends_eV": {"r²SCAN": [0.14, 0.45]}, "top_over_the_lowest_form_eV": {"r²SCAN": 0.49}}, {"hop": 5, "between_forms": ["H", "E"], "atoms_that_move_A": [["H", 1.92]], "H_at_the_top": {"height_A": 2.78, "neighbours_A": {"Al": [1.79, 1.89, 2.16, 2.19], "Cu": [1.95]}, "next_atom_beyond_those_A": 2.81, "Voronoi_volume_A3": 9.3, "Bader_charge_e": -1.01}, "top_over_its_two_ends_eV": {"r²SCAN": [0.08, 0.55]}, "top_over_the_lowest_form_eV": {"r²SCAN": 0.59}}, {"hop": 6, "between_forms": ["H", "C"], "atoms_that_move_A": [["H", 3.08]], "H_at_the_top": {"height_A": 2.25, "neighbours_A": {"Cu": [1.63], "Al": [1.77, 1.8]}, "next_atom_beyond_those_A": 2.41, "Voronoi_volume_A3": 9.1, "Bader_charge_e": -0.84}, "top_over_its_two_ends_eV": {"r²SCAN": [0.08, 0.58]}, "top_over_the_lowest_form_eV": {"r²SCAN": 0.6}}], "lowest_route_along_[001]": {"hops_in_a_repeat": 2, "repeat_A": {"[001]": 4.8, "[1-30]": 0.0}, "highest_hop": 2, "migration_barrier_eV": {"r²SCAN": 0.09, "RPBE": 0.12}}, "lowest_route_along_[1-30]": {"hops_in_a_repeat": 7, "repeat_A": {"[001]": 2.4, "[1-30]": 9.49}, "highest_hop": 6, "migration_barrier_eV": {"r²SCAN": 0.6, "PBEsol": 0.48, "RPBE": 0.55}}}], "result": {"in the perfect crystal": {"migration_barrier_eV": {"r²SCAN": 0.09, "PBEsol": 0.01, "RPBE": 0.12}}, "along [001]": {"migration_barrier_eV": {"r²SCAN": 0.09, "RPBE": 0.12}}, "along [1-30]": {"migration_barrier_eV": {"r²SCAN": 0.6, "PBEsol": 0.48, "RPBE": 0.55}}, "segregation_energy_eV_negative_if_bound": {"r²SCAN": 0.02, "PBEsol": 0.0, "RPBE": 0.02}, "easiest_top_over_the_lowest_state_in_the_perfect_crystal_eV": {"r²SCAN": 0.1, "RPBE": 0.14}, "easiest_direction_less_the_perfect_crystal_eV": {"r²SCAN": -0.01, "RPBE": 0.0}, "agreement": "In r²SCAN and RPBE the difference is within 0.05 eV of zero.", "with_the_segregation_energy_counted": {"about": "That difference plus the segregation energy is the change in the activation energy of the flux that this defect carries, while it's dilute and in equilibrium with the perfect crystal. A strongly bound one soon fills its sites, and then gains less. Another defect may carry more.", "easiest_direction_less_the_perfect_crystal_eV": {"r²SCAN": 0.01, "RPBE": 0.02}, "agreement": "In r²SCAN and RPBE the difference is within 0.05 eV of zero."}, "log10_rates": {"about": "The common logarithm of (kT/h) exp(−E/kT), per second, with that migration barrier as E. The prefactor is assumed, and entropies and correlation are left out, so it may be off by a few powers of ten. It's for a defect that is already there.", "at_100_C": {"easiest direction": {"r²SCAN": 11.7, "RPBE": 11.3, "spread": 0.4}, "perfect crystal": {"r²SCAN": 11.7, "PBEsol": 12.8, "RPBE": 11.3, "spread": 1.5}}, "at_400_C": {"easiest direction": {"r²SCAN": 12.5, "RPBE": 12.2, "spread": 0.3}, "perfect crystal": {"r²SCAN": 12.5, "PBEsol": 13.1, "RPBE": 12.2, "spread": 0.9}}}}, "structures": {"of": "H as an interstitial, at the boundary, relaxed in r²SCAN", "cell_A": [[9.5995, 0.0, 0.0], [-2.3999, 9.4891, 0.0], [0.0, 0.0, 26.7024]], "boundary_at_z_A": 13.35, "symbols": "Al Al Al Al Cu Cu Al Al Cu Cu Cu Cu Al Al Al Al Al Al Cu Cu Al Al Cu Cu Cu Cu Al Al Al Al Al Al Cu Cu Al Al Al Al Cu Cu Al Al Al Al Cu Cu Al Al Al Al Cu Cu Al Al Al Al Cu Cu Al Al Al Al Al Al Cu Cu Al Al Cu Cu Al Al Al Al Cu Cu Al Al Al Al Cu Cu Al Al Al Al Cu Cu Al Al Al Al Cu Cu Al Al Al Al Al Al Al Al Cu Cu Al Al Al Al Cu Cu Al Al Al Al Cu Cu Al Al Al Al Cu Cu Al Al Al Al Cu Cu Al Al Al Al Al Al Cu Cu Al Al Cu Cu Al Al Al Al Cu Cu Al Al Al Al Cu Cu Al Al Al Al Cu Cu Al Al Al Al Cu Cu Al Al Al Al H", "lowest_form_A": [[4.8, 6.38, 0.0], [4.8, 3.39, 0.0], [2.4, 5.23, 0.0], [2.4, 8.3, 0.0], [1.2, 1.06, 0.0], [3.6, 1.06, 0.0], [4.8, 8.8, 1.51], [2.4, 2.55, 1.64], [5.97, 4.74, 1.99], [3.63, 4.74, 1.99], [3.63, 4.74, 24.72], [5.97, 4.74, 24.72], [2.4, 2.55, 25.06], [4.8, 8.8, 25.19], [9.6, 6.38, 0.0], [9.6, 3.39, 0.0], [7.2, 5.23, 0.0], [7.2, 8.3, 0.0], [6.0, 1.06, 0.0], [8.4, 1.06, 0.0], [9.6, 8.8, 1.51], [7.2, 2.55, 1.64], [10.77, 4.74, 1.99], [8.43, 4.74, 1.99], [8.43, 4.74, 24.72], [10.77, 4.74, 24.72], [7.2, 2.55, 25.06], [9.6, 8.8, 25.19], [4.8, 0.73, 2.25], [2.4, 6.95, 2.27], [4.8, 3.12, 3.52], [4.8, 6.3, 3.62], [6.0, 8.56, 3.79], [3.6, 8.56, 3.79], [2.4, 1.31, 4.08], [2.4, 4.5, 4.21], [2.39, 6.94, 5.38], [4.8, 0.59, 5.46], [1.19, 2.83, 5.72], [3.59, 2.84, 5.74], [4.79, 5.09, 5.99], [4.8, 8.28, 6.05], [2.35, 1.2, 7.3], [2.34, 4.41, 7.35], [3.59, 6.65, 7.61], [6.0, 6.65, 7.62], [2.39, 8.88, 7.89], [4.8, 2.3, 7.86], [4.79, 5.25, 9.28], [4.78, 8.19, 9.28], [3.58, 0.94, 9.57], [1.19, 0.91, 9.57], [2.34, 3.18, 9.74], [2.35, 6.37, 9.84], [4.79, 2.52, 11.12], [2.38, 8.76, 11.12], [3.55, 4.72, 11.37], [1.21, 4.74, 11.4], [4.79, 6.94, 11.74], [2.39, 0.68, 11.85], [2.42, 3.1, 13.36], [2.38, 6.09, 13.36], [4.79, 4.32, 13.37], [4.79, 1.17, 13.37], [5.99, 8.43, 13.36], [3.58, 8.42, 13.36], [2.39, 0.68, 14.88], [4.79, 6.94, 15.0], [1.21, 4.74, 15.35], [3.56, 4.74, 15.36], [2.39, 8.76, 15.61], [4.79, 2.54, 15.63], [2.39, 6.37, 16.88], [2.39, 3.18, 16.98], [1.2, 0.92, 17.15], [3.58, 0.92, 17.15], [4.79, 8.18, 17.44], [4.79, 4.99, 17.58], [4.8, 2.55, 18.74], [2.39, 8.89, 18.82], [5.99, 6.66, 19.09], [3.59, 6.66, 19.1], [2.4, 4.41, 19.36], [2.39, 1.2, 19.41], [4.8, 8.29, 20.66], [4.79, 5.08, 20.7], [3.6, 2.83, 20.97], [1.2, 2.83, 20.97], [4.8, 0.59, 21.24], [2.4, 6.94, 21.33], [2.4, 4.5, 22.49], [2.4, 1.3, 22.62], [3.6, 8.56, 22.92], [6.0, 8.56, 22.92], [4.8, 6.3, 23.08], [4.8, 3.12, 23.19], [2.4, 6.95, 24.43], [4.8, 0.73, 24.46], [9.6, 0.72, 2.24], [7.2, 6.95, 2.27], [9.6, 3.11, 3.51], [9.6, 6.3, 3.62], [10.79, 8.56, 3.79], [8.4, 8.56, 3.79], [7.2, 1.31, 4.08], [7.2, 4.5, 4.21], [7.2, 6.94, 5.38], [9.6, 0.59, 5.46], [6.0, 2.84, 5.74], [8.4, 2.83, 5.72], [9.59, 5.08, 6.0], [9.59, 8.3, 6.05], [7.24, 1.19, 7.3], [7.24, 4.41, 7.35], [8.4, 6.67, 7.62], [10.78, 6.67, 7.62], [7.19, 8.89, 7.89], [9.59, 2.55, 7.97], [9.59, 5.0, 9.15], [9.59, 8.19, 9.28], [8.39, 0.91, 9.57], [6.0, 0.93, 9.57], [7.24, 3.18, 9.74], [7.24, 6.37, 9.84], [9.59, 2.53, 11.09], [7.19, 8.75, 11.12], [8.37, 4.74, 11.4], [6.02, 4.72, 11.37], [9.59, 6.93, 11.73], [7.19, 0.68, 11.85], [7.16, 3.1, 13.36], [7.19, 6.09, 13.36], [9.59, 4.19, 13.37], [9.59, 1.18, 13.37], [10.79, 8.42, 13.36], [8.38, 8.43, 13.36], [7.18, 0.68, 14.87], [9.59, 6.93, 15.0], [6.02, 4.74, 15.36], [8.36, 4.74, 15.35], [7.19, 8.76, 15.61], [9.59, 2.54, 15.64], [7.19, 6.37, 16.88], [7.19, 3.18, 16.98], [5.99, 0.92, 17.15], [8.38, 0.92, 17.15], [9.59, 8.18, 17.44], [9.59, 4.99, 17.58], [9.59, 2.55, 18.74], [7.19, 8.89, 18.82], [10.79, 6.66, 19.09], [8.39, 6.66, 19.09], [7.19, 4.41, 19.36], [7.19, 1.2, 19.41], [9.6, 8.29, 20.65], [9.59, 5.07, 20.7], [8.4, 2.83, 20.97], [6.0, 2.83, 20.97], [9.6, 0.59, 21.24], [7.2, 6.93, 21.33], [7.2, 4.5, 22.49], [7.2, 1.3, 22.62], [8.4, 8.56, 22.92], [10.8, 8.56, 22.92], [9.6, 6.3, 23.08], [9.6, 3.12, 23.19], [7.2, 6.95, 24.43], [9.6, 0.73, 24.46], [-4.83, 3.78, 8.56]], "top_of_the_easiest_route_A": [[4.8, 6.38, 0.0], [4.8, 3.39, 0.0], [2.4, 5.23, 0.0], [2.4, 8.3, 0.0], [1.2, 1.06, 0.0], [3.6, 1.06, 0.0], [4.8, 8.8, 1.51], [2.4, 2.55, 1.64], [5.97, 4.74, 1.99], [3.63, 4.74, 1.99], [3.63, 4.74, 24.72], [5.97, 4.74, 24.72], [2.4, 2.55, 25.06], [4.8, 8.8, 25.19], [9.6, 6.38, 0.0], [9.6, 3.39, 0.0], [7.2, 5.23, 0.0], [7.2, 8.3, 0.0], [6.0, 1.06, 0.0], [8.4, 1.06, 0.0], [9.6, 8.8, 1.51], [7.2, 2.55, 1.64], [10.77, 4.74, 1.99], [8.43, 4.74, 1.99], [8.43, 4.74, 24.72], [10.77, 4.74, 24.72], [7.2, 2.55, 25.06], [9.6, 8.8, 25.19], [4.8, 0.73, 2.24], [2.4, 6.95, 2.27], [4.8, 3.11, 3.52], [4.8, 6.3, 3.62], [5.99, 8.56, 3.79], [3.6, 8.56, 3.79], [2.4, 1.31, 4.08], [2.4, 4.5, 4.22], [2.39, 6.93, 5.38], [4.8, 0.6, 5.45], [1.2, 2.83, 5.73], [3.6, 2.83, 5.73], [4.8, 5.07, 6.0], [4.79, 8.28, 6.05], [2.39, 1.2, 7.29], [2.4, 4.4, 7.34], [3.59, 6.64, 7.61], [5.99, 6.65, 7.62], [2.36, 8.9, 7.86], [4.79, 2.54, 7.97], [4.79, 4.97, 9.13], [4.74, 8.22, 9.19], [3.58, 0.92, 9.56], [1.2, 0.92, 9.55], [2.39, 3.18, 9.73], [2.38, 6.37, 9.84], [4.79, 2.53, 11.07], [2.38, 8.76, 11.11], [3.56, 4.74, 11.36], [1.21, 4.74, 11.37], [4.68, 6.9, 11.8], [2.4, 0.72, 11.85], [2.36, 3.11, 13.36], [2.36, 6.1, 13.38], [4.77, 4.21, 13.36], [4.78, 1.2, 13.36], [5.98, 8.44, 13.35], [3.57, 8.45, 13.36], [2.38, 0.68, 14.88], [4.77, 6.94, 15.0], [1.2, 4.75, 15.35], [3.54, 4.74, 15.34], [2.37, 8.76, 15.61], [4.78, 2.55, 15.64], [2.38, 6.37, 16.88], [2.37, 3.19, 16.98], [1.18, 0.93, 17.14], [3.57, 0.93, 17.15], [4.78, 8.19, 17.44], [4.78, 4.99, 17.57], [4.79, 2.56, 18.74], [2.38, 8.9, 18.82], [5.98, 6.66, 19.09], [3.58, 6.66, 19.09], [2.39, 4.42, 19.36], [2.38, 1.2, 19.41], [4.79, 8.29, 20.65], [4.79, 5.08, 20.7], [3.59, 2.83, 20.97], [1.2, 2.84, 20.97], [4.8, 0.6, 21.24], [2.39, 6.94, 21.33], [2.4, 4.5, 22.49], [2.4, 1.31, 22.62], [3.6, 8.56, 22.91], [5.99, 8.57, 22.92], [4.8, 6.3, 23.08], [4.8, 3.12, 23.18], [2.4, 6.95, 24.43], [4.8, 0.73, 24.46], [9.6, 0.73, 2.24], [7.2, 6.95, 2.27], [9.6, 3.11, 3.52], [9.6, 6.3, 3.62], [10.79, 8.56, 3.78], [8.4, 8.56, 3.79], [7.21, 1.31, 4.08], [7.2, 4.5, 4.22], [7.19, 6.93, 5.38], [9.6, 0.59, 5.46], [6.0, 2.82, 5.73], [8.4, 2.83, 5.73], [9.6, 5.07, 6.0], [9.59, 8.28, 6.05], [7.19, 1.2, 7.29], [7.2, 4.4, 7.34], [8.4, 6.65, 7.61], [10.79, 6.65, 7.62], [7.18, 8.89, 7.88], [9.59, 2.54, 7.97], [9.61, 4.96, 9.13], [9.59, 8.17, 9.28], [8.38, 0.91, 9.56], [5.99, 0.92, 9.56], [7.19, 3.18, 9.74], [7.24, 6.29, 9.79], [9.59, 2.54, 11.09], [7.24, 8.83, 11.14], [8.35, 4.74, 11.37], [6.0, 4.74, 11.38], [9.58, 6.94, 11.72], [7.19, 0.71, 11.84], [7.19, 3.11, 13.35], [7.16, 6.1, 13.36], [9.57, 4.28, 13.36], [9.59, 1.2, 13.37], [10.78, 8.44, 13.36], [8.37, 8.43, 13.36], [7.18, 0.69, 14.88], [9.57, 6.94, 14.99], [6.0, 4.75, 15.34], [8.34, 4.75, 15.35], [7.17, 8.76, 15.6], [9.57, 2.55, 15.64], [7.17, 6.38, 16.88], [7.17, 3.19, 16.98], [5.98, 0.93, 17.14], [8.37, 0.93, 17.15], [9.58, 8.18, 17.44], [9.57, 5.0, 17.58], [9.59, 2.56, 18.74], [7.18, 8.9, 18.82], [10.78, 6.66, 19.09], [8.38, 6.66, 19.09], [7.19, 4.42, 19.36], [7.18, 1.2, 19.41], [9.59, 8.29, 20.65], [9.59, 5.08, 20.7], [8.39, 2.83, 20.97], [6.0, 2.84, 20.97], [9.6, 0.6, 21.24], [7.19, 6.94, 21.33], [7.2, 4.5, 22.49], [7.2, 1.31, 22.62], [8.4, 8.56, 22.92], [10.79, 8.56, 22.92], [9.6, 6.3, 23.08], [9.6, 3.12, 23.18], [7.2, 6.95, 24.43], [9.6, 0.73, 24.46], [5.94, 7.53, 10.53]]}, "notes_on_the_results": {"doubts": ["For H as an interstitial, at the boundary: in PBEsol, the point that the search took for its top along [001] lies under its lowest form or another point of that route, so no barrier is given, nor any value that this route might decide."]}, "run_times": ["search for forms and paths on the learned potential PET-MAD (169 atoms): 3,935 s on 16 vCPUs (Intel Xeon).", "r²SCAN relaxations of forms, paths and saddles in the DFT code, 38 runs (97 to 169 atoms): 97 to 2,532 s each on 8 vCPUs (AMD EPYC, Intel Xeon).", "search for forms and paths on the learned potential PET-MAD, 16 runs (97 to 169 atoms): 3 to 1,333 s each on 8 vCPUs (AMD EPYC, Intel Xeon).", "r²SCAN single point, with a search for lower electronic states, in the DFT code, 15 runs (168 to 169 atoms): 33 to 41 s each on one H100.", "PBEsol stresses of the perfect crystal, for its lattice, in the DFT code (6 atoms): 51 s on 16 vCPUs (AMD EPYC).", "PBEsol single point, with a search for lower electronic states, in the DFT code, 10 runs (168 to 169 atoms): 20 to 25 s each on one H100.", "RPBE stresses of the perfect crystal, for its lattice, in the DFT code (6 atoms): 49 s on 16 vCPUs (AMD EPYC).", "RPBE single point, with a search for lower electronic states, in the DFT code, 10 runs (168 to 169 atoms): 21 to 27 s each on one H100.", "r²SCAN single point, with a search for lower electronic states, in the DFT code, 3 runs (96 to 97 atoms): 347 to 665 s each on 8 vCPUs (AMD EPYC).", "PBEsol single point, with a search for lower electronic states, in the DFT code, 3 runs (96 to 97 atoms): 184 to 675 s each on 8 vCPUs (AMD EPYC, Intel Xeon).", "RPBE single point, with a search for lower electronic states, in the DFT code, 3 runs (96 to 97 atoms): 164 to 230 s each on 8 vCPUs (AMD EPYC)."]}